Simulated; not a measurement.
{"series": "Rh clusters on TiN(111), with a full layer of F in the places of the next N", "what_changes": "the number of atoms", "about": "These values are gathered from the members' own records, and the series may have further members that aren't given here. A pair of members is compared in the methods that have both. The methods disagree on it if two put it in opposite orders, each by more than any stated margin, and it's otherwise too close to tell if one is within that margin. Signs are counted likewise. A percentage is null where the mean size is within the margin. Agreement between methods doesn't show that they're right.", "quantities": [{"quantity": "energy per atom over the bulk metal, in eV", "methods_and_checks": ["Slab DFT in our DFT code, on the lowest flat and heaped clusters that a search with learned potentials and DFT found. Each semilocal method relaxed those, and any hybrid's or VASP's values are single points. A positive binding is a gain. One that breaks or much stretches a bond of the slab counts as reacted, and is used only where no other was found, or where most clusters react. A cluster is heaped if an atom sits on top of others, or stands over 1.2 Å above one and clearly further from the slab, so an upright one counts. Any other is called flat, and can be tilted, puckered or even three-dimensional. Either may be a saddle. This method missed our own marks against measurements. In r²SCAN+rVV10, dimers' binding on metals had a median error of 47% (0.09 eV; always guessing the measured median gives 34%), too strong in 6 of 14, with the right sign in 10 of 11 changes over 0.1 eV. Lone atoms' binding, nearly all on metals, had a median error of 26% (0.53 eV; always guessing the measured median gives 15%), too strong in 21 of 26, with the right sign in 48 of 62 changes over 0.1 eV. Whether the flat cluster of six is the lower gave the observed wetting in 50 of 59 pairs, and wrongly said 'wets' in 9 and 'does not wet' in 0, while guessing that metals alone are wetted gets 50. No nitride, silica or passivated face was among these. The search can miss a form's lowest cluster, and the slab, its mesh or a sheet's cell can be too small. A search of twice the effort from another seed, on 25 random pairs whose surface mostly stays intact, ended over 0.1 eV lower for 8 of 129 structures and as much higher for 1 (by at most 1.2 eV, or 11% of that one's binding against free atoms). It found 6 forms that the first hadn't, and missed 3. With a denser mesh (and a metal one layer thicker) or a wider sheet, the binding per atom of 12 clusters of four against free atoms moved by at most 0.09 eV (2%). Heaped less flat moved by at most 0.11 eV (10% of its mean size), but for one case whose new search missed the lowest heap, by 2.0 eV."], "members": [{"member": "2 atoms", "note": "The surface reacts, and a lower structure may well have been missed.", "r²SCAN+rVV10": 2.38, "RPBE": 2.28, "PBEsol": 2.54}, {"member": "3 atoms", "note": "The surface reacts, and a lower structure may well have been missed.", "r²SCAN+rVV10": 2.14, "RPBE": 2.3, "PBEsol": 2.4}], "agreement": {"margin": 0.04, "all methods": {"on_each_member's_sign": {"agree": 2, "disagree": 0}, "on_each_pair's_order": {"agree": 0, "disagree": 0, "too_close_to_tell": 1}}, "RPBE against r²SCAN+rVV10": {"on_each_member's_sign": {"agree": 2, "disagree": 0}, "on_each_pair's_order": {"agree": 0, "disagree": 0, "too_close_to_tell": 1}, "mean_difference": 0.03, "mean_absolute_difference_as_percent_of_the_mean_size": 5.8, "mean_absolute_difference_in_changes_between_members_as_percent_of_their_mean_size": 108.3}, "PBEsol against r²SCAN+rVV10": {"on_each_member's_sign": {"agree": 2, "disagree": 0}, "on_each_pair's_order": {"agree": 1, "disagree": 0}, "mean_difference": 0.21, "mean_absolute_difference_as_percent_of_the_mean_size": 9.3, "mean_absolute_difference_in_changes_between_members_as_percent_of_their_mean_size": 41.7}}}]}